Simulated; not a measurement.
{"material": "amorphous Si₃₉Sc₂₉Al₂₆Y₆ oxide", "family": "silicate, aluminate and oxynitride glasses", "design": {"Al": 26, "Mg": 0, "Sr": 0, "La": 0, "Y": 6, "Sc": 29, "Ta": 0, "Ti": 0, "nitrogen": 0}, "nominal_atomic_percent": {"Si": 14.47, "Sc": 10.76, "Al": 9.65, "Y": 2.23, "O": 62.89}, "method": "One small cell of this glass, which a learned potential quenched from the melt. r²SCAN in the DFT code relaxed the atoms without spin, in a cell whose volume the potential had set, and HSE06 was run on the result. A gap lies between a cell's highest filled and lowest empty levels at Γ, so tail and defect states count. The formation energy is from the elements' crystals and O₂ and N₂ molecules, with no correction. The quench is many orders of magnitude faster than any real melt's, and the glass has no hydrogen or pores, so a deposited film may be denser or lighter. This composition may crystallise or unmix when it is really melted.", "check_against_measurements": "None of these values has been checked against measurements.", "atoms_in_the_cell": {"Al": 8, "O": 51, "Sc": 9, "Si": 12, "Y": 1}, "shows_crystalline_order": false, "formation_energy_ev_per_atom": -3.218, "r2scan_gap_ev": 4.415, "hse06_gap_ev": 5.636, "relaxation": {"converged": true, "steps": 6, "energy_change_ev": -0.087, "largest_force_left_ev_per_angstrom": 0.067}, "structure_from_the_learned_potential": {"cubic_cell_side_angstrom": 10.151, "positions_angstrom": {"Al": [[2.8, 4.553, 5.889], [5.955, 0.784, 5.388], [8.366, 0.333, 3.703], [5.837, 3.985, 4.609], [1.593, 4.096, 8.761], [2.765, 2.086, 0.944], [8.895, 0.78, 6.728], [0.489, 6.015, 4.463]], "O": [[9.992, 4.452, 4.968], [2.266, 2.862, 5.424], [0.385, 6.428, 2.752], [4.695, 8.745, 1.854], [7.245, 9.155, 3.074], [10.151, 4.702, 8.135], [8.802, 1.993, 3.336], [5.213, 2.81, 7.979], [2.175, 9.618, 4.205], [1.968, 3.488, 0.234], [2.816, 0.836, 9.8], [2.227, 0.357, 6.921], [9.468, 0.69, 8.557], [2.217, 4.261, 2.977], [2.706, 4.869, 7.582], [8.079, 7.122, 1.413], [5.278, 7.219, 3.907], [5.575, 4.887, 0.325], [7.272, 4.295, 8.564], [5.34, 4.479, 2.922], [1.806, 2.507, 7.925], [9.927, 9.721, 3.065], [7.092, 6.842, 9.27], [3.06, 6.647, 1.739], [5.835, 2.318, 4.705], [9.665, 7.563, 9.478], [1.411, 5.858, 9.609], [9.836, 3.778, 1.918], [1.937, 9.065, 1.598], [1.341, 7.482, 7.748], [8.959, 1.43, 0.86], [5.183, 5.908, 8.009], [4.447, 2.603, 1.236], [9.413, 9.183, 6.77], [5.096, 9.787, 4.295], [3.963, 7.671, 6.536], [7.138, 7.866, 6.135], [9.415, 7.307, 4.843], [7.93, 2.419, 7.048], [2.149, 5.962, 4.993], [7.863, 9.324, 10.049], [3.231, 8.201, 9.708], [7.726, 0.425, 5.347], [4.871, 0.406, 6.733], [0.083, 1.611, 5.883], [9.128, 6.533, 7.21], [4.421, 4.852, 5.274], [7.013, 4.936, 5.538], [7.029, 1.544, 9.282], [1.717, 1.426, 2.381], [7.136, 3.185, 1.565]], "Sc": [[3.669, 5.716, 3.429], [3.255, 6.76, 8.193], [3.827, 1.412, 8.162], [5.651, 6.592, 6.012], [3.515, 9.356, 5.655], [8.687, 4.444, 6.564], [1.311, 5.151, 1.408], [9.098, 7.797, 2.862], [0.765, 3.048, 3.695]], "Si": [[8.143, 7.713, 10.093], [6.242, 5.476, 9.124], [5.633, 8.67, 3.227], [3.286, 8.165, 1.183], [8.727, 7.831, 6.269], [8.642, 2.692, 1.858], [5.585, 3.714, 1.488], [1.545, 1.822, 6.49], [6.792, 2.738, 8.193], [8.336, 0.692, 9.722], [0.239, 6.417, 8.43], [1.431, 10.007, 2.855]], "Y": [[1.251, 9.446, 8.819]]}}, "structure_relaxed_by_dft": {"cubic_cell_side_angstrom": 10.151, "positions_angstrom": {"Al": [[2.831, 4.551, 5.897], [5.954, 0.807, 5.388], [8.34, 0.317, 3.696], [5.854, 4.002, 4.613], [1.619, 4.101, 8.771], [2.768, 2.079, 0.951], [8.897, 0.778, 6.719], [0.507, 6.029, 4.476]], "O": [[10.002, 4.458, 4.966], [2.265, 2.865, 5.435], [0.377, 6.438, 2.768], [4.635, 8.77, 1.866], [7.21, 9.153, 3.057], [0.033, 4.691, 8.096], [8.769, 1.982, 3.335], [5.219, 2.821, 7.982], [2.163, 9.595, 4.188], [1.968, 3.491, 0.252], [2.827, 0.837, 9.803], [2.23, 0.364, 6.929], [9.469, 0.705, 8.559], [2.19, 4.242, 2.964], [2.732, 4.871, 7.587], [8.122, 7.106, 1.397], [5.241, 7.242, 3.905], [5.587, 4.894, 0.315], [7.287, 4.291, 8.553], [5.355, 4.493, 2.918], [1.826, 2.51, 7.943], [9.902, 9.698, 3.07], [7.122, 6.84, 9.25], [3.035, 6.643, 1.759], [5.86, 2.336, 4.692], [9.689, 7.556, 9.462], [1.408, 5.842, 9.601], [9.832, 3.769, 1.946], [1.882, 9.044, 1.588], [1.352, 7.454, 7.711], [8.962, 1.437, 0.857], [5.198, 5.914, 8.0], [4.45, 2.625, 1.231], [9.416, 9.183, 6.781], [5.081, 9.806, 4.31], [3.958, 7.696, 6.558], [7.141, 7.869, 6.144], [9.43, 7.304, 4.87], [7.918, 2.411, 7.041], [2.172, 5.935, 4.975], [7.896, 9.323, 10.056], [3.184, 8.179, 9.714], [7.723, 0.41, 5.348], [4.858, 0.426, 6.726], [0.089, 1.629, 5.891], [9.12, 6.523, 7.223], [4.437, 4.868, 5.26], [7.03, 4.966, 5.535], [7.023, 1.54, 9.277], [1.7, 1.411, 2.382], [7.136, 3.185, 1.558]], "Sc": [[3.672, 5.711, 3.433], [3.272, 6.749, 8.199], [3.842, 1.427, 8.176], [5.655, 6.618, 6.014], [3.511, 9.372, 5.656], [8.698, 4.433, 6.548], [1.276, 5.147, 1.405], [9.082, 7.767, 2.889], [0.763, 3.047, 3.708]], "Si": [[8.172, 7.712, 10.086], [6.263, 5.476, 9.111], [5.587, 8.694, 3.228], [3.248, 8.159, 1.189], [8.729, 7.82, 6.285], [8.637, 2.685, 1.867], [5.589, 3.729, 1.485], [1.55, 1.838, 6.511], [6.795, 2.741, 8.191], [8.334, 0.7, 9.721], [0.255, 6.389, 8.409], [1.413, 9.997, 2.85]], "Y": [[1.242, 9.401, 8.796]]}}, "run_times": ["a learned potential's quench at 7 K/ps in LAMMPS, 4 melts to a run, 4 runs (399 to 401 atoms): 3,999 to 5,485 s each on 4 vCPUs (AMD EPYC).", "a learned potential's quench of 6 small cells in LAMMPS (81 atoms): 317 s on 4 vCPUs (AMD EPYC).", "r²SCAN relaxation, 6 runs (78 to 81 atoms): 30 to 82 s each on 16 vCPUs (AMD EPYC).", "r²SCAN single point, 6 runs (78 to 81 atoms): 7 to 24 s each on 16 vCPUs (AMD EPYC, Intel Xeon).", "HSE06 single point, 6 runs (78 to 81 atoms): 14 to 18 s each on 16 vCPUs (AMD EPYC)."]}